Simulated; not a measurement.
{"formula": "Fr4ZrSe4", "space_group": "I-42m", "property": "relaxed structure and formation energy", "method": {"name": "r²SCAN+rVV10", "program": "dft", "known_error": "On compounds with a large volume per atom in our tests, it missed measured formation enthalpies by 0.06 eV per atom and volumes by 1.7% on average."}, "notes": ["A learned potential took the relaxation's first steps, and DFT finished it. No distortion of lower symmetry was looked for, except any that an order of spins or orbitals brings, so the crystal may be unstable against one.", "The values with spin–orbit coupling rest on a further run, with no atom moved. All the others leave it out.", "The hull is built from a list of measured and predicted phases of these elements, in the same method. Most of those were relaxed by a learned potential and then loosely by DFT, which in a few left the potential's cell as it was.", "Our list of phases has no other structure of this formula, so none was compared.", "Nearly all the compounds of Fr from which the hull is built are copies of like elements' compounds, so a missing competing phase is likelier than usual.", "Francium has no stable isotope, so this crystal is radioactive.", "The gap in r²SCAN+rVV10 is typically 20 to 30% too narrow, by our tests.", "With spin–orbit coupling a gap in r²SCAN+rVV10 is usually too narrow, so it needn't be nearer the real one than the gap without."], "values": {"formation_energy_eV_per_atom": -1.473, "energy_above_hull_meV_per_atom": 4, "band_gap_eV": 2.81, "gap_is_direct": true, "least_direct_gap_eV": 2.81, "density_g_per_cm3": 5.46, "volume_Å3_per_atom": 43.92, "magnetic_order": "none", "formation_energy_with_spin_orbit_eV_per_atom": -1.477, "band_gap_with_spin_orbit_eV": 2.7, "least_direct_gap_with_spin_orbit_eV": 2.79, "dimensions_of_bonding": 3, "is_polar": false, "nearest_neighbours_Å": {"Zr–Se": 2.54, "Fr–Se": 3.69}, "neighbours": {"Fr": "6 Se at 3.69 to 3.84 Å and 1 Zr at 3.82 Å", "Zr": "4 Se at 2.54 Å [ZrSe₄ tetrahedron]", "Se": "1 Zr at 2.54 Å and 6 Fr at 3.69 to 3.84 Å"}, "lowest_mixture_of_other_formulas": [{"formula": "Fr2ZrSe3", "space_group": "Cmcm", "share_of_atoms": 0.667, "formation_energy_eV_per_atom": -1.598, "structure_is_by_analogy": true}, {"formula": "Fr2Se", "space_group": "Pnma", "share_of_atoms": 0.333, "formation_energy_eV_per_atom": -1.234, "structure_is_by_analogy": true}], "energy_above_that_mixture_meV_per_atom": 4}, "structure": {"cell": {"a": 7.359, "c": 14.6}, "sites": [["Fr", "8i", 0.1941, 0.1941, 0.3548], ["Zr", "2a", 0, 0, 0], ["Se", "8i", 0.1975, 0.1975, 0.1018]], "relaxed_in": "r²SCAN+rVV10", "before_relaxation": {"source": "a guess, made by putting other elements into another crystal's structure, with its cell estimated from like compounds, by learned potentials and a fit to DFT's volumes", "space_group": "I-42m", "cell": {"a": 7.48, "c": 14.625}, "sites": [["Fr", "8i", 0.1932, 0.1932, 0.3554], ["Zr", "2a", 0, 0, 0], ["Se", "8i", 0.1978, 0.1978, 0.1029]]}}, "notes_on_the_results": {"notes": ["The formation energy is relative to bcc Fr (a calculated form, as the solid has never been made), ω-Zr (lower in r²SCAN+rVV10 than its usual form) and trigonal Se.", "The relaxed crystal is itself among the listed phases, one built by analogy with a form of Cs₄ZrSe₄.", "No moments survive from a start with parallel spins.", "The band gap is direct, at Γ. The valence bands are as high at the zone-boundary point k = (0, 0, 1), to within 0.01 eV. Here k is in the reciprocal axes of the conventional cell."]}, "run_times": {"relaxation_and_ground_state": ["The learned potential PET-MAD, first guess at the structure, which DFT may not use (9 atoms): 14 s on 4 vCPUs (Intel Xeon).", "r²SCAN+rVV10 single point, 2 runs (9 atoms): 71 s (16 k-points) and 2.5 min (3×3×3 k-mesh, spin-polarised) on 4 vCPUs (Intel Xeon).", "r²SCAN+rVV10 relaxation (9 atoms, 3×3×3 k-mesh, 7 steps): 4.9 min on 4 vCPUs (Intel Xeon).", "r²SCAN+rVV10 relaxation (9 atoms, 5×5×5 k-mesh, 2 steps): 65 s on 16 vCPUs (Intel Xeon).", "r²SCAN+rVV10 single point with band energies, 2 runs (9 atoms, 3×3×3 k-mesh): 65 s (bands at 40 k-points) and 98 s (bands at 15 k-points) on 4 vCPUs (Intel Xeon).", "r²SCAN+rVV10+SOC single point with band energies, 2 runs (9 atoms, 16 k-points): 43 s (bands at 6 k-points) and 5.8 min (with a search for the band edges over many further k-points) on 16 vCPUs (Intel Xeon).", "Together these used 2.8 vCPU-hours."]}}